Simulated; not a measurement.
{"series": "The (100) films of NiSi (MnP type) with both faces ending in Si that, as cut, lies 0.87 Å above the next layer, of Ni, with O on the upper face", "what_changes": "the thickness", "about": "These values are gathered from the members' own records, and the series may have further members that aren't given here. A pair of members is compared in the methods that have both. The methods disagree on it if two put it in opposite orders, each by more than any stated margin, and it's otherwise too close to tell if one is within that margin. Signs are counted likewise. A percentage is null where the mean size is within the margin. Agreement between methods doesn't show that they're right.", "quantities": [{"quantity": "the ballistic conductance per area along [010], in 1/(fΩ m²)", "methods_and_checks": ["Plane-wave DFT in VASP, for perfect, free-standing cuts through the crystal, relaxed in r²SCAN, and scaled to each other method's lattice. The cover has one atom in each repeat of the bare film, or 5.4 per nm². It's perfectly ordered, so it changes the bands but scatters nothing. Its atoms lie 3.3 Å apart, in rows that are 5.6 Å apart and run at 0° to [010] and 90° to [001]. Sizes are nominal. The ballistic conductance counts the open channels at 300 K, and isn't a resistivity. It hasn't been checked against measurements."], "members": [{"member": "0.77 nm, of Ni6OSi6", "r²SCAN": 0.659, "PBEsol": 0.662, "RPBE": 0.626}, {"member": "1.28 nm, of Ni10OSi10", "r²SCAN": 0.483, "PBEsol": 0.49, "RPBE": 0.475}], "agreement": {"margin": 0.02, "all methods": {"on_each_member's_sign": {"agree": 2, "disagree": 0}, "on_each_pair's_order": {"agree": 1, "disagree": 0}}, "PBEsol against r²SCAN": {"on_each_member's_sign": {"agree": 2, "disagree": 0}, "on_each_pair's_order": {"agree": 1, "disagree": 0}, "mean_difference": 0.005, "mean_absolute_difference_as_percent_of_the_mean_size": 0.9, "mean_absolute_difference_in_changes_between_members_as_percent_of_their_mean_size": 2.3}, "RPBE against r²SCAN": {"on_each_member's_sign": {"agree": 2, "disagree": 0}, "on_each_pair's_order": {"agree": 1, "disagree": 0}, "mean_difference": -0.0205, "mean_absolute_difference_as_percent_of_the_mean_size": 3.6, "mean_absolute_difference_in_changes_between_members_as_percent_of_their_mean_size": 14.2}}}, {"quantity": "the ballistic conductance per area along [001], in 1/(fΩ m²)", "methods_and_checks": ["Plane-wave DFT in VASP, for perfect, free-standing cuts through the crystal, relaxed in r²SCAN, and scaled to each other method's lattice. The cover has one atom in each repeat of the bare film, or 5.4 per nm². It's perfectly ordered, so it changes the bands but scatters nothing. Its atoms lie 3.3 Å apart, in rows that are 5.6 Å apart and run at 0° to [010] and 90° to [001]. Sizes are nominal. The ballistic conductance counts the open channels at 300 K, and isn't a resistivity. It hasn't been checked against measurements."], "members": [{"member": "0.77 nm, of Ni6OSi6", "r²SCAN": 0.333, "PBEsol": 0.342, "RPBE": 0.336}, {"member": "1.28 nm, of Ni10OSi10", "r²SCAN": 0.315, "PBEsol": 0.314, "RPBE": 0.315}], "agreement": {"margin": 0.02, "all methods": {"on_each_member's_sign": {"agree": 2, "disagree": 0}, "on_each_pair's_order": {"agree": 0, "disagree": 0, "too_close_to_tell": 1}}, "PBEsol against r²SCAN": {"on_each_member's_sign": {"agree": 2, "disagree": 0}, "on_each_pair's_order": {"agree": 0, "disagree": 0, "too_close_to_tell": 1}, "mean_difference": 0.004, "mean_absolute_difference_as_percent_of_the_mean_size": 1.5, "mean_absolute_difference_in_changes_between_members_as_percent_of_their_mean_size": null}, "RPBE against r²SCAN": {"on_each_member's_sign": {"agree": 2, "disagree": 0}, "on_each_pair's_order": {"agree": 0, "disagree": 0, "too_close_to_tell": 1}, "mean_difference": 0.0015, "mean_absolute_difference_as_percent_of_the_mean_size": 0.5, "mean_absolute_difference_in_changes_between_members_as_percent_of_their_mean_size": null}}}, {"quantity": "the adsorption energy over half a molecule, in eV", "methods_and_checks": ["Plane-wave DFT in VASP, for perfect, free-standing cuts through the crystal, relaxed in r²SCAN, and scaled to each other method's lattice. The cover has one atom in each repeat of the bare film, or 5.4 per nm². It's perfectly ordered, so it changes the bands but scatters nothing. Its atoms lie 3.3 Å apart, in rows that are 5.6 Å apart and run at 0° to [010] and 90° to [001]. Sizes are nominal. The ballistic conductance counts the open channels at 300 K, and isn't a resistivity. It hasn't been checked against measurements."], "members": [{"member": "0.77 nm, of Ni6OSi6", "r²SCAN": -3.25, "PBEsol": -3.14, "RPBE": -2.8}, {"member": "1.28 nm, of Ni10OSi10", "r²SCAN": -3.32, "PBEsol": -3.2, "RPBE": -2.86}], "agreement": {"margin": 0.03, "all methods": {"on_each_member's_sign": {"agree": 2, "disagree": 0}, "on_each_pair's_order": {"agree": 1, "disagree": 0}}, "PBEsol against r²SCAN": {"on_each_member's_sign": {"agree": 2, "disagree": 0}, "on_each_pair's_order": {"agree": 1, "disagree": 0}, "mean_difference": 0.115, "mean_absolute_difference_as_percent_of_the_mean_size": 3.5, "mean_absolute_difference_in_changes_between_members_as_percent_of_their_mean_size": 14.3}, "RPBE against r²SCAN": {"on_each_member's_sign": {"agree": 2, "disagree": 0}, "on_each_pair's_order": {"agree": 1, "disagree": 0}, "mean_difference": 0.455, "mean_absolute_difference_as_percent_of_the_mean_size": 13.9, "mean_absolute_difference_in_changes_between_members_as_percent_of_their_mean_size": 14.3}}}]}